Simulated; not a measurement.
{"series": "Thermal ALD from Ir(acac)3 and H2", "what_changes": "the film or its face", "about": "These values are gathered from the members' own records, and the series may have further members that aren't given here. A pair of members is compared in the methods that have both. The methods disagree on it if two put it in opposite orders, each by more than any stated margin, and it's otherwise too close to tell if one is within that margin. Signs are counted likewise. A percentage is null where the mean size is within the margin. Agreement between methods doesn't show that they're right.", "quantities": [{"quantity": "the lowest temperature at which the film grows, limited or not, in K", "methods_and_checks": ["Our own mean-field simulations of thermal ALD on one face of the film, every 25 °C from 50 to 650 °C, with rate constants from plane-wave DFT: rev-vdW-DF2's structures and vibrations, and each functional's single points. Doses are 10 Pa of the precursor for 2 s and 100 Pa of each co-reactant for 10 s. optB88-vdW is close kin to rev-vdW-DF2, and RPBE has no dispersion, which can give a molecule a false barrier to landing. The model has only the film's own surface and buries free carbon only where a quantity says so, so it can miss the decomposition that ends a real window. It assumes that by-products never return, so that an uphill cycle can run, that a dose of Si or B limits itself, and that just one layer of a compound film can react in a cycle, and mixes freely. It also assumes that H and a co-reactant's own species don't crowd the precursor's, though in DFT's layers they do. Many windows rest on that, so a note gives rev-vdW-DF2's value with shared crowding where it differs. Each cycle has its own list of steps, whose choice can change a carbon-bearing precursor's growth hundreds of times, and decide whether there is any. A full layer can jam, since a step's products need their whole size in it, which can give a false lack of growth. Growth can be very sensitive to those sizes: making one residue 7% smaller cut one cycle's a hundredfold, and giving fragments that differ only in H their own sizes, in place of one, moved some onsets by over 200 K, in several functionals alike. Growth counts as the film's where it's near its composition, the precursor doesn't go on depositing with its residues, and no one foreign solid stays favoured, with over one atom a nm² of its foreign elements on the face, through all the doses (in unlimited growth, the precursor's) of the last cycle, or of most of the last ones where they swing. One usually is after some dose, so a real film may be impure. Growth doesn't count as self-limited where a longer dose of the precursor, or of a co-reactant with Al or Zn, was found to raise the deposit steeply, to several layers. All four functionals put every checked deposition from a halide, a carbonyl or RuO4 too far uphill, by about half of its enthalpy's mean size, so a lack of growth, or etching, may be false even where they agree. This model missed our pass mark against published processes (70% of each outcome right, and temperatures within 50 K, better than guessing their median and 75% in order). So did an earlier version, whose cases guided its changes. It ran at its own doses, on flat faces, and is fitted to no case, but wasn't built blind to any. Growth counted, self-limited or not, at any temperature that the paper tried, unless one foreign solid stayed favoured. The figures are rev-vdW-DF2's. Its new cases are too few for a pass. Of 6 processes that grew the metal, it grew it in 3, but all of those are just old cases with one more dose. In 6 that grew an oxide or a nitride, it grew no metal, but nothing else either. For 7 precursors, its temperatures of decomposition were a mean 219 K from the published ones (42% of the absolute temperature; +162 K with its sign), or 120 K (23%; +40 K) if their carbon can become graphite, against 85 K for guessing their median. Many of the published ones are only upper bounds, and one is disputed. On the old cases, which are no test of the changes, it grew the metal in 19 of the 24 that did (RPBE in 4, and rev-vdW-DF2 in 2 if every adsorbate crowds every other), and wrongly in 3 of the 11 that didn't. It was off by 78 K (16%; +58 K) in 18 lowest reported temperatures of growth, against 47 K for guessing, and by 267 K (50%; +255 K) in 8 of decomposition, or 126 K (24%; +37 K) with graphite, against 86 K. Temperatures outside 50 to 650 °C count as those ends, and without graphite 9 of the 15 precursors didn't decompose below 650 °C. Most of the processes that grew the metal burn the ligands of Ru, Rh or Ir, and none confirms the model's growth from a chloride, or of a silicide or an aluminide. The model also missed our pass mark on published processes for Co, Cu, Ni, Pt, W and four nitrides, with no silicide or aluminide among them. They were listed beforehand, but the model was then changed after runs on closely related cycles, and a few weren't calculated. In rev-vdW-DF2 it grew the metal in 13 of 15 that did (7 if every adsorbate crowds every other, and 4 in RPBE), though two of those were only a Cu precursor's own decomposition. The count stayed at 13 until more of nitrogen's steps were added, which made it 14, but that came after these results had been seen, so the gain is no test. It grew the metal in just 2 of 12 more that had been set aside as poorer tests. It grew a conducting nitride in 2 of 10 that did, and only from 450 °C. Of 28 that gave an oxide, another nitride or nothing, it wrongly grew the conductor in 11 (4 with that crowding), and nothing in 14. With O₂ or O₃ as the only co-reactant, all 12 processes of Co, Cu, Ni and W really gave oxides, but it gave the metal in 7. It was off by a mean 122 K (23% of the absolute temperature; +89 K with its sign) in 11 lowest reported temperatures of growth, most of all on the nitrides, against 79 K for guessing their median. In 11 temperatures of decomposition, many only bounds and none on Cu or Ni, it was off by 264 K (51%; +264 K), or 135 K (26%; +84 K) with graphite, against 66 K. Those figures count as 650 °C the 2 that didn't grow below that, and the 7 that didn't decompose (1 with graphite)."], "members": [{"member": "Ir(100)", "note": "None up to 923 K in RPBE. With shared crowding, 598 K. At 350 °C rev-vdW-DF2 favours solid C after Ir(acac)3, by 0.36 eV an atom. The model keeps such atoms on top, for another dose to remove, so a real film may be less pure, or that solid. The precursor's carbon has no sink in the model's main runs, so any that stays shuts the face, and limits the growth by assumption. A lack of deposition by the precursor alone, or a window's upper end, is therefore no sign that it's stable. In the other limit, if its carbon can also become graphite with no barrier, which may be too easy, the precursor alone first goes on depositing at 250 °C in rev-vdW-DF2. Only bare C atoms and chains become graphite, so any other fragments can jam the face, and delay that by over 100 K. Near or below the simulated amounts of C*, DFT's layers rebuild the face or react, so their saturation is unsure, and a real face may go on reacting.", "rev-vdW-DF2": 573.0, "r²SCAN+rVV10": 523.0, "optB88-vdW": 523.0}, {"member": "Ir(111)", "note": "None up to 923 K in rev-vdW-DF2 and RPBE. The cycles already deposit from 498 K in rev-vdW-DF2 (solid C) and 498 K in optB88-vdW (solid C), and only the favouring of that solid keeps this from counting. How much of it would form wasn't calculated. The precursor's carbon has no sink in the model's main runs, so any that stays shuts the face, and limits the growth by assumption. A lack of deposition by the precursor alone, or a window's upper end, is therefore no sign that it's stable. In the other limit, if its carbon can also become graphite with no barrier, which may be too easy, the precursor alone first goes on depositing at 225 °C in rev-vdW-DF2. Only bare C atoms and chains become graphite, so any other fragments can jam the face, and delay that by over 100 K.", "r²SCAN+rVV10": 523.0, "optB88-vdW": 848.0}, {"member": "Ir(211)", "note": "None up to 923 K in RPBE. At 325 °C rev-vdW-DF2 favours solid C after Ir(acac)3, by 0.65 eV an atom. The model keeps such atoms on top, for another dose to remove, so a real film may be less pure, or that solid. In the model all sites are alike, and each fragment and top has the best place that was found, so on this face every site can act as the step's edge, and the terraces have no paths of their own. The precursor's carbon has no sink in the model's main runs, so any that stays shuts the face, and limits the growth by assumption. A lack of deposition by the precursor alone, or a window's upper end, is therefore no sign that it's stable. In the other limit, if its carbon can also become graphite with no barrier, which may be too easy, the precursor alone first goes on depositing at 250 °C in rev-vdW-DF2. Only bare C atoms and chains become graphite, so any other fragments can jam the face, and delay that by over 100 K.", "rev-vdW-DF2": 498.0, "r²SCAN+rVV10": 523.0, "optB88-vdW": 498.0}], "agreement": {"margin": 25.0, "all methods": {"on_each_member's_sign": {"agree": 3, "disagree": 0}, "on_each_pair's_order": {"agree": 0, "disagree": 0, "too_close_to_tell": 3}}, "optB88-vdW against r²SCAN+rVV10": {"on_each_member's_sign": {"agree": 3, "disagree": 0}, "on_each_pair's_order": {"agree": 0, "disagree": 0, "too_close_to_tell": 3}, "mean_difference": 100.0, "mean_absolute_difference_as_percent_of_the_mean_size": 22.3, "mean_absolute_difference_in_changes_between_members_as_percent_of_their_mean_size": null}, "rev-vdW-DF2 against r²SCAN+rVV10": {"on_each_member's_sign": {"agree": 2, "disagree": 0}, "on_each_pair's_order": {"agree": 0, "disagree": 0, "too_close_to_tell": 1}, "mean_difference": 12.5, "mean_absolute_difference_as_percent_of_the_mean_size": 7.2, "mean_absolute_difference_in_changes_between_members_as_percent_of_their_mean_size": null}}}, {"quantity": "the lowest temperature at which one dose of the precursor by itself leaves a C atom a nm² in broken ligands, in K", "methods_and_checks": ["Our own mean-field simulations of thermal ALD on one face of the film, every 25 °C from 50 to 650 °C, with rate constants from plane-wave DFT: rev-vdW-DF2's structures and vibrations, and each functional's single points. Doses are 10 Pa of the precursor for 2 s and 100 Pa of each co-reactant for 10 s. optB88-vdW is close kin to rev-vdW-DF2, and RPBE has no dispersion, which can give a molecule a false barrier to landing. The model has only the film's own surface and buries free carbon only where a quantity says so, so it can miss the decomposition that ends a real window. It assumes that by-products never return, so that an uphill cycle can run, that a dose of Si or B limits itself, and that just one layer of a compound film can react in a cycle, and mixes freely. It also assumes that H and a co-reactant's own species don't crowd the precursor's, though in DFT's layers they do. Many windows rest on that, so a note gives rev-vdW-DF2's value with shared crowding where it differs. Each cycle has its own list of steps, whose choice can change a carbon-bearing precursor's growth hundreds of times, and decide whether there is any. A full layer can jam, since a step's products need their whole size in it, which can give a false lack of growth. Growth can be very sensitive to those sizes: making one residue 7% smaller cut one cycle's a hundredfold, and giving fragments that differ only in H their own sizes, in place of one, moved some onsets by over 200 K, in several functionals alike. Growth counts as the film's where it's near its composition, the precursor doesn't go on depositing with its residues, and no one foreign solid stays favoured, with over one atom a nm² of its foreign elements on the face, through all the doses (in unlimited growth, the precursor's) of the last cycle, or of most of the last ones where they swing. One usually is after some dose, so a real film may be impure. Growth doesn't count as self-limited where a longer dose of the precursor, or of a co-reactant with Al or Zn, was found to raise the deposit steeply, to several layers. All four functionals put every checked deposition from a halide, a carbonyl or RuO4 too far uphill, by about half of its enthalpy's mean size, so a lack of growth, or etching, may be false even where they agree. This model missed our pass mark against published processes (70% of each outcome right, and temperatures within 50 K, better than guessing their median and 75% in order). So did an earlier version, whose cases guided its changes. It ran at its own doses, on flat faces, and is fitted to no case, but wasn't built blind to any. Growth counted, self-limited or not, at any temperature that the paper tried, unless one foreign solid stayed favoured. The figures are rev-vdW-DF2's. Its new cases are too few for a pass. Of 6 processes that grew the metal, it grew it in 3, but all of those are just old cases with one more dose. In 6 that grew an oxide or a nitride, it grew no metal, but nothing else either. For 7 precursors, its temperatures of decomposition were a mean 219 K from the published ones (42% of the absolute temperature; +162 K with its sign), or 120 K (23%; +40 K) if their carbon can become graphite, against 85 K for guessing their median. Many of the published ones are only upper bounds, and one is disputed. On the old cases, which are no test of the changes, it grew the metal in 19 of the 24 that did (RPBE in 4, and rev-vdW-DF2 in 2 if every adsorbate crowds every other), and wrongly in 3 of the 11 that didn't. It was off by 78 K (16%; +58 K) in 18 lowest reported temperatures of growth, against 47 K for guessing, and by 267 K (50%; +255 K) in 8 of decomposition, or 126 K (24%; +37 K) with graphite, against 86 K. Temperatures outside 50 to 650 °C count as those ends, and without graphite 9 of the 15 precursors didn't decompose below 650 °C. Most of the processes that grew the metal burn the ligands of Ru, Rh or Ir, and none confirms the model's growth from a chloride, or of a silicide or an aluminide. The model also missed our pass mark on published processes for Co, Cu, Ni, Pt, W and four nitrides, with no silicide or aluminide among them. They were listed beforehand, but the model was then changed after runs on closely related cycles, and a few weren't calculated. In rev-vdW-DF2 it grew the metal in 13 of 15 that did (7 if every adsorbate crowds every other, and 4 in RPBE), though two of those were only a Cu precursor's own decomposition. The count stayed at 13 until more of nitrogen's steps were added, which made it 14, but that came after these results had been seen, so the gain is no test. It grew the metal in just 2 of 12 more that had been set aside as poorer tests. It grew a conducting nitride in 2 of 10 that did, and only from 450 °C. Of 28 that gave an oxide, another nitride or nothing, it wrongly grew the conductor in 11 (4 with that crowding), and nothing in 14. With O₂ or O₃ as the only co-reactant, all 12 processes of Co, Cu, Ni and W really gave oxides, but it gave the metal in 7. It was off by a mean 122 K (23% of the absolute temperature; +89 K with its sign) in 11 lowest reported temperatures of growth, most of all on the nitrides, against 79 K for guessing their median. In 11 temperatures of decomposition, many only bounds and none on Cu or Ni, it was off by 264 K (51%; +264 K), or 135 K (26%; +84 K) with graphite, against 66 K. Those figures count as 650 °C the 2 that didn't grow below that, and the 7 that didn't decompose (1 with graphite)."], "members": [{"member": "Ir(100)", "note": "None up to 923 K in RPBE. Perhaps lower in rev-vdW-DF2, r²SCAN+rVV10 and optB88-vdW. The precursor's carbon has no sink in the model's main runs, so any that stays shuts the face, and limits the growth by assumption. A lack of deposition by the precursor alone, or a window's upper end, is therefore no sign that it's stable. In the other limit, if its carbon can also become graphite with no barrier, which may be too easy, the precursor alone first goes on depositing at 250 °C in rev-vdW-DF2. Only bare C atoms and chains become graphite, so any other fragments can jam the face, and delay that by over 100 K. Near or below the simulated amounts of C*, DFT's layers rebuild the face or react, so their saturation is unsure, and a real face may go on reacting.", "rev-vdW-DF2": 323.0, "r²SCAN+rVV10": 323.0, "optB88-vdW": 323.0}, {"member": "Ir(111)", "note": "None up to 923 K in RPBE. Perhaps lower in rev-vdW-DF2, r²SCAN+rVV10 and optB88-vdW. The precursor's carbon has no sink in the model's main runs, so any that stays shuts the face, and limits the growth by assumption. A lack of deposition by the precursor alone, or a window's upper end, is therefore no sign that it's stable. In the other limit, if its carbon can also become graphite with no barrier, which may be too easy, the precursor alone first goes on depositing at 225 °C in rev-vdW-DF2. Only bare C atoms and chains become graphite, so any other fragments can jam the face, and delay that by over 100 K.", "rev-vdW-DF2": 323.0, "r²SCAN+rVV10": 323.0, "optB88-vdW": 323.0}, {"member": "Ir(211)", "note": "None up to 923 K in RPBE. Perhaps lower in rev-vdW-DF2, r²SCAN+rVV10 and optB88-vdW. In the model all sites are alike, and each fragment and top has the best place that was found, so on this face every site can act as the step's edge, and the terraces have no paths of their own. The precursor's carbon has no sink in the model's main runs, so any that stays shuts the face, and limits the growth by assumption. A lack of deposition by the precursor alone, or a window's upper end, is therefore no sign that it's stable. In the other limit, if its carbon can also become graphite with no barrier, which may be too easy, the precursor alone first goes on depositing at 250 °C in rev-vdW-DF2. Only bare C atoms and chains become graphite, so any other fragments can jam the face, and delay that by over 100 K.", "rev-vdW-DF2": 323.0, "r²SCAN+rVV10": 323.0, "optB88-vdW": 323.0}], "agreement": {"margin": 25.0, "all methods": {"on_each_member's_sign": {"agree": 3, "disagree": 0}, "on_each_pair's_order": {"agree": 0, "disagree": 0, "too_close_to_tell": 3}}, "r²SCAN+rVV10 against rev-vdW-DF2": {"on_each_member's_sign": {"agree": 3, "disagree": 0}, "on_each_pair's_order": {"agree": 0, "disagree": 0, "too_close_to_tell": 3}, "mean_difference": 0.0, "mean_absolute_difference_as_percent_of_the_mean_size": 0.0, "mean_absolute_difference_in_changes_between_members_as_percent_of_their_mean_size": null}, "optB88-vdW against rev-vdW-DF2": {"on_each_member's_sign": {"agree": 3, "disagree": 0}, "on_each_pair's_order": {"agree": 0, "disagree": 0, "too_close_to_tell": 3}, "mean_difference": 0.0, "mean_absolute_difference_as_percent_of_the_mean_size": 0.0, "mean_absolute_difference_in_changes_between_members_as_percent_of_their_mean_size": null}}}, {"quantity": "the lowest temperature at which the precursor by itself goes on depositing if its carbon can also become graphite with no barrier, in K", "methods_and_checks": ["Our own mean-field simulations of thermal ALD on one face of the film, every 25 °C from 50 to 650 °C, with rate constants from plane-wave DFT: rev-vdW-DF2's structures and vibrations, and each functional's single points. Doses are 10 Pa of the precursor for 2 s and 100 Pa of each co-reactant for 10 s. optB88-vdW is close kin to rev-vdW-DF2, and RPBE has no dispersion, which can give a molecule a false barrier to landing. The model has only the film's own surface and buries free carbon only where a quantity says so, so it can miss the decomposition that ends a real window. It assumes that by-products never return, so that an uphill cycle can run, that a dose of Si or B limits itself, and that just one layer of a compound film can react in a cycle, and mixes freely. It also assumes that H and a co-reactant's own species don't crowd the precursor's, though in DFT's layers they do. Many windows rest on that, so a note gives rev-vdW-DF2's value with shared crowding where it differs. Each cycle has its own list of steps, whose choice can change a carbon-bearing precursor's growth hundreds of times, and decide whether there is any. A full layer can jam, since a step's products need their whole size in it, which can give a false lack of growth. Growth can be very sensitive to those sizes: making one residue 7% smaller cut one cycle's a hundredfold, and giving fragments that differ only in H their own sizes, in place of one, moved some onsets by over 200 K, in several functionals alike. Growth counts as the film's where it's near its composition, the precursor doesn't go on depositing with its residues, and no one foreign solid stays favoured, with over one atom a nm² of its foreign elements on the face, through all the doses (in unlimited growth, the precursor's) of the last cycle, or of most of the last ones where they swing. One usually is after some dose, so a real film may be impure. Growth doesn't count as self-limited where a longer dose of the precursor, or of a co-reactant with Al or Zn, was found to raise the deposit steeply, to several layers. All four functionals put every checked deposition from a halide, a carbonyl or RuO4 too far uphill, by about half of its enthalpy's mean size, so a lack of growth, or etching, may be false even where they agree. This model missed our pass mark against published processes (70% of each outcome right, and temperatures within 50 K, better than guessing their median and 75% in order). So did an earlier version, whose cases guided its changes. It ran at its own doses, on flat faces, and is fitted to no case, but wasn't built blind to any. Growth counted, self-limited or not, at any temperature that the paper tried, unless one foreign solid stayed favoured. The figures are rev-vdW-DF2's. Its new cases are too few for a pass. Of 6 processes that grew the metal, it grew it in 3, but all of those are just old cases with one more dose. In 6 that grew an oxide or a nitride, it grew no metal, but nothing else either. For 7 precursors, its temperatures of decomposition were a mean 219 K from the published ones (42% of the absolute temperature; +162 K with its sign), or 120 K (23%; +40 K) if their carbon can become graphite, against 85 K for guessing their median. Many of the published ones are only upper bounds, and one is disputed. On the old cases, which are no test of the changes, it grew the metal in 19 of the 24 that did (RPBE in 4, and rev-vdW-DF2 in 2 if every adsorbate crowds every other), and wrongly in 3 of the 11 that didn't. It was off by 78 K (16%; +58 K) in 18 lowest reported temperatures of growth, against 47 K for guessing, and by 267 K (50%; +255 K) in 8 of decomposition, or 126 K (24%; +37 K) with graphite, against 86 K. Temperatures outside 50 to 650 °C count as those ends, and without graphite 9 of the 15 precursors didn't decompose below 650 °C. Most of the processes that grew the metal burn the ligands of Ru, Rh or Ir, and none confirms the model's growth from a chloride, or of a silicide or an aluminide. The model also missed our pass mark on published processes for Co, Cu, Ni, Pt, W and four nitrides, with no silicide or aluminide among them. They were listed beforehand, but the model was then changed after runs on closely related cycles, and a few weren't calculated. In rev-vdW-DF2 it grew the metal in 13 of 15 that did (7 if every adsorbate crowds every other, and 4 in RPBE), though two of those were only a Cu precursor's own decomposition. The count stayed at 13 until more of nitrogen's steps were added, which made it 14, but that came after these results had been seen, so the gain is no test. It grew the metal in just 2 of 12 more that had been set aside as poorer tests. It grew a conducting nitride in 2 of 10 that did, and only from 450 °C. Of 28 that gave an oxide, another nitride or nothing, it wrongly grew the conductor in 11 (4 with that crowding), and nothing in 14. With O₂ or O₃ as the only co-reactant, all 12 processes of Co, Cu, Ni and W really gave oxides, but it gave the metal in 7. It was off by a mean 122 K (23% of the absolute temperature; +89 K with its sign) in 11 lowest reported temperatures of growth, most of all on the nitrides, against 79 K for guessing their median. In 11 temperatures of decomposition, many only bounds and none on Cu or Ni, it was off by 264 K (51%; +264 K), or 135 K (26%; +84 K) with graphite, against 66 K. Those figures count as 650 °C the 2 that didn't grow below that, and the 7 that didn't decompose (1 with graphite)."], "members": [{"member": "Ir(100)", "note": "No temperature can be given in RPBE. With shared crowding, 498 K. The precursor's carbon has no sink in the model's main runs, so any that stays shuts the face, and limits the growth by assumption. A lack of deposition by the precursor alone, or a window's upper end, is therefore no sign that it's stable. In the other limit, if its carbon can also become graphite with no barrier, which may be too easy, the precursor alone first goes on depositing at 250 °C in rev-vdW-DF2. Only bare C atoms and chains become graphite, so any other fragments can jam the face, and delay that by over 100 K. Near or below the simulated amounts of C*, DFT's layers rebuild the face or react, so their saturation is unsure, and a real face may go on reacting.", "rev-vdW-DF2": 523.0, "r²SCAN+rVV10": 548.0, "optB88-vdW": 523.0}, {"member": "Ir(111)", "note": "No temperature can be given in RPBE. The precursor's carbon has no sink in the model's main runs, so any that stays shuts the face, and limits the growth by assumption. A lack of deposition by the precursor alone, or a window's upper end, is therefore no sign that it's stable. In the other limit, if its carbon can also become graphite with no barrier, which may be too easy, the precursor alone first goes on depositing at 225 °C in rev-vdW-DF2. Only bare C atoms and chains become graphite, so any other fragments can jam the face, and delay that by over 100 K.", "rev-vdW-DF2": 498.0, "r²SCAN+rVV10": 548.0, "optB88-vdW": 498.0}, {"member": "Ir(211)", "note": "No temperature can be given in RPBE. In the model all sites are alike, and each fragment and top has the best place that was found, so on this face every site can act as the step's edge, and the terraces have no paths of their own. The precursor's carbon has no sink in the model's main runs, so any that stays shuts the face, and limits the growth by assumption. A lack of deposition by the precursor alone, or a window's upper end, is therefore no sign that it's stable. In the other limit, if its carbon can also become graphite with no barrier, which may be too easy, the precursor alone first goes on depositing at 250 °C in rev-vdW-DF2. Only bare C atoms and chains become graphite, so any other fragments can jam the face, and delay that by over 100 K.", "rev-vdW-DF2": 523.0, "r²SCAN+rVV10": 548.0, "optB88-vdW": 498.0}], "agreement": {"margin": 25.0, "all methods": {"on_each_member's_sign": {"agree": 3, "disagree": 0}, "on_each_pair's_order": {"agree": 0, "disagree": 0, "too_close_to_tell": 3}}, "r²SCAN+rVV10 against rev-vdW-DF2": {"on_each_member's_sign": {"agree": 3, "disagree": 0}, "on_each_pair's_order": {"agree": 0, "disagree": 0, "too_close_to_tell": 3}, "mean_difference": 33.3, "mean_absolute_difference_as_percent_of_the_mean_size": 6.5, "mean_absolute_difference_in_changes_between_members_as_percent_of_their_mean_size": null}, "optB88-vdW against rev-vdW-DF2": {"on_each_member's_sign": {"agree": 3, "disagree": 0}, "on_each_pair's_order": {"agree": 0, "disagree": 0, "too_close_to_tell": 3}, "mean_difference": -8.33, "mean_absolute_difference_as_percent_of_the_mean_size": 1.6, "mean_absolute_difference_in_changes_between_members_as_percent_of_their_mean_size": null}}}, {"quantity": "the width of the film's window of self-limited growth up to 400 °C, in K (25 for each temperature in it)", "methods_and_checks": ["Our own mean-field simulations of thermal ALD on one face of the film, every 25 °C from 50 to 650 °C, with rate constants from plane-wave DFT: rev-vdW-DF2's structures and vibrations, and each functional's single points. Doses are 10 Pa of the precursor for 2 s and 100 Pa of each co-reactant for 10 s. optB88-vdW is close kin to rev-vdW-DF2, and RPBE has no dispersion, which can give a molecule a false barrier to landing. The model has only the film's own surface and buries free carbon only where a quantity says so, so it can miss the decomposition that ends a real window. It assumes that by-products never return, so that an uphill cycle can run, that a dose of Si or B limits itself, and that just one layer of a compound film can react in a cycle, and mixes freely. It also assumes that H and a co-reactant's own species don't crowd the precursor's, though in DFT's layers they do. Many windows rest on that, so a note gives rev-vdW-DF2's value with shared crowding where it differs. Each cycle has its own list of steps, whose choice can change a carbon-bearing precursor's growth hundreds of times, and decide whether there is any. A full layer can jam, since a step's products need their whole size in it, which can give a false lack of growth. Growth can be very sensitive to those sizes: making one residue 7% smaller cut one cycle's a hundredfold, and giving fragments that differ only in H their own sizes, in place of one, moved some onsets by over 200 K, in several functionals alike. Growth counts as the film's where it's near its composition, the precursor doesn't go on depositing with its residues, and no one foreign solid stays favoured, with over one atom a nm² of its foreign elements on the face, through all the doses (in unlimited growth, the precursor's) of the last cycle, or of most of the last ones where they swing. One usually is after some dose, so a real film may be impure. Growth doesn't count as self-limited where a longer dose of the precursor, or of a co-reactant with Al or Zn, was found to raise the deposit steeply, to several layers. All four functionals put every checked deposition from a halide, a carbonyl or RuO4 too far uphill, by about half of its enthalpy's mean size, so a lack of growth, or etching, may be false even where they agree. This model missed our pass mark against published processes (70% of each outcome right, and temperatures within 50 K, better than guessing their median and 75% in order). So did an earlier version, whose cases guided its changes. It ran at its own doses, on flat faces, and is fitted to no case, but wasn't built blind to any. Growth counted, self-limited or not, at any temperature that the paper tried, unless one foreign solid stayed favoured. The figures are rev-vdW-DF2's. Its new cases are too few for a pass. Of 6 processes that grew the metal, it grew it in 3, but all of those are just old cases with one more dose. In 6 that grew an oxide or a nitride, it grew no metal, but nothing else either. For 7 precursors, its temperatures of decomposition were a mean 219 K from the published ones (42% of the absolute temperature; +162 K with its sign), or 120 K (23%; +40 K) if their carbon can become graphite, against 85 K for guessing their median. Many of the published ones are only upper bounds, and one is disputed. On the old cases, which are no test of the changes, it grew the metal in 19 of the 24 that did (RPBE in 4, and rev-vdW-DF2 in 2 if every adsorbate crowds every other), and wrongly in 3 of the 11 that didn't. It was off by 78 K (16%; +58 K) in 18 lowest reported temperatures of growth, against 47 K for guessing, and by 267 K (50%; +255 K) in 8 of decomposition, or 126 K (24%; +37 K) with graphite, against 86 K. Temperatures outside 50 to 650 °C count as those ends, and without graphite 9 of the 15 precursors didn't decompose below 650 °C. Most of the processes that grew the metal burn the ligands of Ru, Rh or Ir, and none confirms the model's growth from a chloride, or of a silicide or an aluminide. The model also missed our pass mark on published processes for Co, Cu, Ni, Pt, W and four nitrides, with no silicide or aluminide among them. They were listed beforehand, but the model was then changed after runs on closely related cycles, and a few weren't calculated. In rev-vdW-DF2 it grew the metal in 13 of 15 that did (7 if every adsorbate crowds every other, and 4 in RPBE), though two of those were only a Cu precursor's own decomposition. The count stayed at 13 until more of nitrogen's steps were added, which made it 14, but that came after these results had been seen, so the gain is no test. It grew the metal in just 2 of 12 more that had been set aside as poorer tests. It grew a conducting nitride in 2 of 10 that did, and only from 450 °C. Of 28 that gave an oxide, another nitride or nothing, it wrongly grew the conductor in 11 (4 with that crowding), and nothing in 14. With O₂ or O₃ as the only co-reactant, all 12 processes of Co, Cu, Ni and W really gave oxides, but it gave the metal in 7. It was off by a mean 122 K (23% of the absolute temperature; +89 K with its sign) in 11 lowest reported temperatures of growth, most of all on the nitrides, against 79 K for guessing their median. In 11 temperatures of decomposition, many only bounds and none on Cu or Ni, it was off by 264 K (51%; +264 K), or 135 K (26%; +84 K) with graphite, against 66 K. Those figures count as 650 °C the 2 that didn't grow below that, and the 7 that didn't decompose (1 with graphite)."], "members": [{"member": "Ir(100)", "note": "With shared crowding, 100 K. The precursor's own deposition leaves 0 K of rev-vdW-DF2's window if its carbon can also become graphite with no barrier. At 350 °C rev-vdW-DF2 favours solid C after Ir(acac)3, by 0.36 eV an atom. The model keeps such atoms on top, for another dose to remove, so a real film may be less pure, or that solid. The precursor's carbon has no sink in the model's main runs, so any that stays shuts the face, and limits the growth by assumption. A lack of deposition by the precursor alone, or a window's upper end, is therefore no sign that it's stable. In the other limit, if its carbon can also become graphite with no barrier, which may be too easy, the precursor alone first goes on depositing at 250 °C in rev-vdW-DF2. Only bare C atoms and chains become graphite, so any other fragments can jam the face, and delay that by over 100 K. Near or below the simulated amounts of C*, DFT's layers rebuild the face or react, so their saturation is unsure, and a real face may go on reacting.", "rev-vdW-DF2": 125.0, "r²SCAN+rVV10": 175.0, "optB88-vdW": 175.0, "RPBE": 0.0}, {"member": "Ir(111)", "note": "The precursor's carbon has no sink in the model's main runs, so any that stays shuts the face, and limits the growth by assumption. A lack of deposition by the precursor alone, or a window's upper end, is therefore no sign that it's stable. In the other limit, if its carbon can also become graphite with no barrier, which may be too easy, the precursor alone first goes on depositing at 225 °C in rev-vdW-DF2. Only bare C atoms and chains become graphite, so any other fragments can jam the face, and delay that by over 100 K.", "rev-vdW-DF2": 0.0, "r²SCAN+rVV10": 175.0, "optB88-vdW": 0.0, "RPBE": 0.0}, {"member": "Ir(211)", "note": "The precursor's own deposition leaves 25 K of rev-vdW-DF2's window if its carbon can also become graphite with no barrier. At 325 °C rev-vdW-DF2 favours solid C after Ir(acac)3, by 0.65 eV an atom. The model keeps such atoms on top, for another dose to remove, so a real film may be less pure, or that solid. In the model all sites are alike, and each fragment and top has the best place that was found, so on this face every site can act as the step's edge, and the terraces have no paths of their own. The precursor's carbon has no sink in the model's main runs, so any that stays shuts the face, and limits the growth by assumption. A lack of deposition by the precursor alone, or a window's upper end, is therefore no sign that it's stable. In the other limit, if its carbon can also become graphite with no barrier, which may be too easy, the precursor alone first goes on depositing at 250 °C in rev-vdW-DF2. Only bare C atoms and chains become graphite, so any other fragments can jam the face, and delay that by over 100 K.", "rev-vdW-DF2": 200.0, "r²SCAN+rVV10": 175.0, "optB88-vdW": 200.0, "RPBE": 0.0}], "agreement": {"margin": 25.0, "all methods but RPBE": {"on_each_member's_sign": {"agree": 2, "disagree": 0, "too_close_to_tell": 1}, "on_each_pair's_order": {"agree": 0, "disagree": 0, "too_close_to_tell": 3}}, "all methods": {"on_each_member's_sign": {"agree": 0, "disagree": 0, "too_close_to_tell": 3}, "on_each_pair's_order": {"agree": 0, "disagree": 0, "too_close_to_tell": 3}}, "r²SCAN+rVV10 against rev-vdW-DF2": {"on_each_member's_sign": {"agree": 2, "disagree": 0, "too_close_to_tell": 1}, "on_each_pair's_order": {"agree": 0, "disagree": 0, "too_close_to_tell": 3}, "mean_difference": 66.7, "mean_absolute_difference_as_percent_of_the_mean_size": 76.9, "mean_absolute_difference_in_changes_between_members_as_percent_of_their_mean_size": 100.0}, "optB88-vdW against rev-vdW-DF2": {"on_each_member's_sign": {"agree": 2, "disagree": 0, "too_close_to_tell": 1}, "on_each_pair's_order": {"agree": 2, "disagree": 0, "too_close_to_tell": 1}, "mean_difference": 16.7, "mean_absolute_difference_as_percent_of_the_mean_size": 15.4, "mean_absolute_difference_in_changes_between_members_as_percent_of_their_mean_size": 25.0}, "RPBE against rev-vdW-DF2": {"on_each_member's_sign": {"agree": 0, "disagree": 0, "too_close_to_tell": 3}, "on_each_pair's_order": {"agree": 0, "disagree": 0, "too_close_to_tell": 3}, "mean_difference": -108.0, "mean_absolute_difference_as_percent_of_the_mean_size": 100.0, "mean_absolute_difference_in_changes_between_members_as_percent_of_their_mean_size": 100.0}}}]}